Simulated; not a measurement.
{"formula": "Fr2NaCrH6", "space_group": "P-3m1", "property": "effective masses", "method": {"name": "r²SCAN without spin–orbit coupling or phonons, as the bare bands' conductivity masses, averaged over each edge's carriers at 300 K", "program": "The DFT code and BoltzTraP2 26.3.1"}, "notes": ["A carrier's mass is the harmonic mean over directions.", "The distance to the next band is the least at one k-point, among the states within 0.1 eV of the edge.", "The masses are averaged over magnetic domains.", "The moments are held in their order, which a real crystal may have lost at 300 K. Another order, even of nearly the same energy, can halve or double a heavy mass.", "Values are capped at 50 mₑ. A heavier mass is only rough, and the interpolation's noise can make it far too light.", "The remaining notes are on the crystal's structure and ground state.", "Nearly all the compounds of Fr from which the hull is built are copies of like elements' compounds, so a missing competing phase is likelier than usual.", "r²SCAN can choose the wrong magnetic order, or give one to a crystal that really has none."], "caution": "Some of these results are doubtful; see the notes after them.", "values": {"electron_mass_mₑ": 1.0, "electron_masses_by_direction_mₑ": {"in the ab plane": 1.1, "along c": 0.95}, "electron_density_of_states_mass_mₑ": 1.8, "effective_density_of_conduction_states_at_300_K_per_cm3": 5.8e+19, "distance_to_the_next_conduction_band_of_its_spin_eV": 0.24, "hole_mass_mₑ": "over 50", "hole_masses_by_direction_mₑ": {"in the ab plane": 48, "along c": "over 50"}, "hole_density_of_states_mass_mₑ": 28, "effective_density_of_valence_states_at_300_K_per_cm3": 3.6e+21, "distance_to_the_next_valence_band_of_its_spin_eV": 0.0}, "structure": {"cell": {"a": 6.457, "c": 5.608}, "sites": [["Fr", "2d", "1/3", "2/3", 0.2814], ["Na", "1a", 0, 0, 0], ["Cr", "1b", 0, 0, 0.5], ["H", "6i", 0.1273, 0.8727, 0.6839]], "relaxed_in": "r²SCAN", "starting_structure": "a guess, made by putting other elements into another crystal's structure, with its cell estimated from like compounds, by learned potentials and a fit to DFT's volumes"}, "ground_state": {"method": "r²SCAN", "program": "dft", "energy_above_hull_meV_per_atom": 0, "magnetic_order": "antiferromagnetic"}, "notes_on_the_results": {"notes": ["Holes: 47.5 mₑ in the ab plane and 8400 along c, with a harmonic mean of 71. Their density-of-states mass, with all bands and valleys, is 27.5 mₑ. At the edge's own wavevector, the next band of its spin lies 0.02 eV lower. Among the states within 0.1 eV of the edge, that vertical distance falls to zero.", "HSE06 puts a band edge in another valley, so the masses may differ from these.", "The magnetic cell is twice as large as the crystal's primitive cell. That folds the bands, so the next band can be the same one, brought from another wavevector.", "The remaining notes are on the crystal's structure and ground state.", "Without a U, the gap in r²SCAN of a compound with moments on an open d shell can be several times too narrow."], "on_the_method": {"known_error": "We have no test on magnets or on bands as narrow as its holes', whose masses depend strongly on the functional, and whose real carriers often hop as small polarons."}}, "run_times": {"this_property": ["r²SCAN single point with band energies, 5 runs (20 atoms, 144 k-points, spin-polarised): from 53 s (bands at 43 k-points) to 2.5 min (bands at 320 k-points) on 16 vCPUs, summing to 7.2 min.", "BoltzTraP2, band interpolation and Boltzmann transport (20 atoms, 12 bands, 543 irreducible k-points): 6 s on 4 vCPUs (Intel Xeon).", "Together these used 1.9 vCPU-hours."]}}